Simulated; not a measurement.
{"series": "Core-level shifts of the host's atoms around an interstitial guest next to a vacancy of Si in 4H-SiC", "what_changes": "the guest and the charge, and with them at times the shape or the kind of site", "about": "These values are gathered from the members' own records, and the series may have further members that aren't given here. A pair of members is compared in the methods that have both. The methods disagree on it if two put it in opposite orders, each by more than any stated margin, and it's otherwise too close to tell if one is within that margin. Signs are counted likewise. A percentage is null where the mean size is within the margin. Agreement between methods doesn't show that they're right.", "quantities": [{"quantity": "the C 1s shift of any C that is bonded to H, or else of the defect's own C, or else of the one whose bonds it changes most, or if our count of bonds finds none, of the one within 5.5 Å that has the largest initial-state shift, against its own site in the perfect crystal (or, if it's on none, the mean of the sites), in eV", "methods_and_checks": ["Each is a ΔSCF shift in VASP, with a whole core hole, on r²SCAN's structure in a cell of 160 sites, and is positive for a higher binding energy. A small v is a vacancy. This method missed its lab check: r²SCAN's shifts of hosts' atoms were a mean 56% off those measured for the same bonds at surfaces, at interfaces and in films, mostly too large at charged defects and too small at neutral ones, and its shifts of guests were 89% off. That of Si–H in silicon had the wrong sign, and no metal's line was checked."], "members": [{"member": "v_Si–F_i(-3)", "note": "The C is on or near a site of its own, 1.4 Å from the nearest part of the defect, and has 1 F at 1.42 Å and 3 Si at 1.86 to 1.89 Å. The site of Si that holds F is of kind 1 of 2, which has 4 C at 1.88 to 1.89 Å in the perfect crystal. Another C shifts the other way, by -3.16 eV in r²SCAN.", "r²SCAN": 0.56, "HSE06": 0.6, "PBEsol": 0.5}, {"member": "v_Si–H_i(-3)", "note": "The C is on or near a site of its own, 1.1 Å from the nearest part of the defect, and has 1 H at 1.10 Å and 3 Si at 1.85 to 1.87 Å. The empty site of Si is of kind 1 of 2, which has 4 C at 1.88 to 1.89 Å in the perfect crystal.", "r²SCAN": -1.33, "HSE06": -1.39, "PBEsol": -1.35}], "agreement": {"margin": 0.1, "all methods": {"on_each_member's_sign": {"agree": 2, "disagree": 0}, "on_each_pair's_order": {"agree": 1, "disagree": 0}}, "HSE06 against r²SCAN": {"on_each_member's_sign": {"agree": 2, "disagree": 0}, "on_each_pair's_order": {"agree": 1, "disagree": 0}, "mean_difference": -0.01, "mean_absolute_difference_as_percent_of_the_mean_size": 5.3, "mean_absolute_difference_in_changes_between_members_as_percent_of_their_mean_size": 5.3}, "PBEsol against r²SCAN": {"on_each_member's_sign": {"agree": 2, "disagree": 0}, "on_each_pair's_order": {"agree": 1, "disagree": 0}, "mean_difference": -0.04, "mean_absolute_difference_as_percent_of_the_mean_size": 4.2, "mean_absolute_difference_in_changes_between_members_as_percent_of_their_mean_size": 2.1}}}]}